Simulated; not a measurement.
{"material": "P6₃/mmc MoTe₂(0001) on P6₃/mmc InSe(0001)", "family": "junctions of semiconductors and insulators", "design": {"substrate": "InSe", "film": "MoTe2", "fit": 1}, "method": "One abrupt interface between two stoichiometric slabs in vacuum, at 0 K, with the film strained to the substrate. Indices are on the axes of each space group's standard setting. Each crystal was relaxed beforehand in r²SCAN+rVV10 in VASP. The learned potential PET-MAD ranked its faces and endings, and with D3 chose the arrangement, and but for magnetic metals and some other magnets set the film's thinning and inner displacements and each slab's far face, which DFT holds as they are. r²SCAN+rVV10 in our DFT code (PAW, 480 eV, dipole correction) relaxed up to 6 Å on each side of the interface, and the same atoms of each slab alone, for up to three pairs of endings. The values are those of the pair with the highest work of separation less the cost of its two cuts, which is the potential's less what the bare slabs gain in DFT. Band edges are those of the unstrained bulk crystals in HSE06, plus any spin–orbit shift from r²SCAN in VASP, lined up by the atoms' potentials in each slab's middle, and followed to the interface along any field there.", "check_against_measurements": {"summary": "The valence offsets were compared with published measurements on 103 pairs, whatever face was measured, and the conduction offsets on 40, many of them derived from measured gaps. They were 0.91 and 0.93 eV off (root mean square). Half of the valence offsets were within 0.38 eV, but 19 missed by over 1 eV, and the worst by 3.9 eV. Sorted afterwards, those with a face that is said to be made neutral by a partly filled plane, or with a warning of a field, did no better than predicting no change, and those with a gap of over 6 eV were about 1.2 eV off. The work and the dipole are unchecked. About a fifth of the library was added after this comparison: most of its magnets, ordered alloys and semimetals, every crystal of over 24 atoms, and those with Pr, Nd or a noble gas.", "properties": {"valence offset": {"bar": "missed, with a mean error in a change of 0.92 eV, against a bar of 0.35 and 1.76 for predicting no change", "least_change_taken_as_resolved": "0.95 eV"}, "conduction offset": {"bar": "missed, with a mean error in a change of 0.70 eV, against a bar of 0.35 and 1.42 for predicting no change", "least_change_taken_as_resolved": "0.95 eV"}}}, "warnings": ["Nothing tests how far the two crystals would react in time, or whether this interface could be grown. Other faces, endings or oxygen contents can give very different values."], "substrate": {"formula": "InSe", "space_group": "P6_3/mmc", "lattice_lengths_A": [4.026, 4.026, 16.911], "face": "(0001)", "cells_in_the_ending": 1, "outer_planes_before_relaxing": "Se, In at 1.3 Å", "on_the_relaxed_bare_face": "each element's outermost atom lies at a depth of 0.0 Å for Se and 1.3 Å for In", "hse06_gap_eV": 1.12, "r2scan_rvv10_gap_without_spin_orbit_coupling_eV": 0.81, "spin_orbit_coupling_included": true, "bare_ionisation_energy_eV": 5.69, "bare_electron_affinity_eV": 4.57}, "film": {"formula": "MoTe2", "space_group": "P6_3/mmc", "lattice_lengths_A": [3.546, 3.546, 14.239], "face": "(0001)", "cells_in_the_ending": 1, "outer_planes_before_relaxing": "Te, Mo at 1.8 Å", "on_the_relaxed_bare_face": "each element's outermost atom lies at a depth of 0.0 Å for Te and 1.8 Å for Mo", "note": "The lattice lengths are the unstrained crystal's, and the bare levels the strained film's.", "hse06_gap_eV": 1.21, "r2scan_rvv10_gap_without_spin_orbit_coupling_eV": 0.9, "spin_orbit_coupling_included": true, "bare_ionisation_energy_eV": 5.07, "bare_electron_affinity_eV": 3.86}, "fit": "4 cells of MoTe₂(0001) on 3 of InSe(0001), with [2-1-10] along [1-100], in 42.1 Å² and 84 atoms; the film is strained by −1.7% and −1.7% in the plane and +1.4% along its normal", "values": {"valence_offset_eV": 0.54, "conduction_offset_eV": 0.62, "work_of_separation_J_per_m2": 0.25, "shortest_distance_across_A": 3.75, "interface_dipole_eV": -0.08, "alignment": "staggered (type II), with the lower conduction edge in InSe and the higher valence edge in MoTe₂"}, "standard_errors": {}, "definitions": {"valence_offset_eV": "The film's valence edge less the substrate's.", "conduction_offset_eV": "The film's conduction edge less the substrate's.", "work_of_separation_J_per_m2": "The energy to part the interface into two relaxed slabs, with the film still strained.", "shortest_distance_across_A": "The shortest distance between an atom of the substrate and one of the film.", "interface_dipole_eV": "How far joining raises the film's levels against the substrate's, from where a common vacuum level puts them."}, "search": ["the learned potential PET-MAD, with D3's dispersion, relaxed 32 placings, and has a work of separation of 0.30 J/m² for this one", "InSe ends, before relaxing and in one cell of its face, in Se, In at 1.3 Å", "MoTe₂ ends, before relaxing and in one cell of its face, in Te, Mo at 1.8 Å"], "other_endings": [], "bonding": "shortest distance across 3.75 Å (Te–Se, the film's atom first); contacts within 1.17 times their covalent radii and 0.7 Å of both atoms' shortest: none", "structure": {"cell_A": [[0.0, 6.973, 0.0], [-6.038, -3.486, 0.0], [0.0, 0.0, 64.0]], "symbols": "Se In In Se Se In In Se Se In In Se Se In In Se Se In In Se Se In In Se Se In In Se Se In In Se Se In In Se Te Mo Te Te Mo Te Te Mo Te Te Mo Te Te Mo Te Te Mo Te Te Mo Te Te Mo Te Te Mo Te Te Mo Te Te Mo Te Te Mo Te Te Mo Te Te Mo Te Te Mo Te Te Mo Te", "substrate_atoms": 36, "positions_from_the_learned_potential_A": [[-4.02, 2.33, 6.56], [-2.01, 1.17, 7.83], [-2.01, 1.16, 10.63], [-4.03, 2.32, 11.9], [-2.01, 1.16, 15.03], [-4.03, 2.32, 16.29], [-4.03, 2.32, 19.08], [-2.01, 1.16, 20.35], [-4.03, 2.32, 23.48], [-2.01, 1.16, 24.74], [-2.02, 1.15, 27.53], [-4.02, 2.32, 28.81], [-6.03, -1.16, 6.56], [-4.02, -2.32, 7.83], [-4.03, -2.32, 10.63], [-6.04, -1.16, 11.9], [-4.03, -2.32, 15.03], [-6.04, -1.16, 16.29], [-6.04, -1.16, 19.08], [-4.03, -2.32, 20.35], [-6.04, -1.16, 23.48], [-4.03, -2.32, 24.75], [-4.03, 4.65, 27.54], [-0.01, 2.32, 28.81], [-2.01, -1.16, 6.56], [-6.03, 1.17, 7.83], [-6.04, 1.16, 10.63], [-2.01, 5.81, 11.9], [-6.04, 1.16, 15.03], [-2.01, 5.81, 16.29], [-2.01, 5.81, 19.08], [-6.04, 1.16, 20.35], [-2.01, 5.81, 23.48], [-0.0, 4.65, 24.74], [-0.0, 4.65, 27.54], [-2.02, 5.8, 28.82], [-1.03, 5.41, 57.44], [-2.03, 0.19, 55.63], [-1.03, 5.41, 53.81], [-2.03, 0.18, 50.31], [-1.03, 5.41, 48.5], [-2.03, 0.18, 46.68], [-1.03, 5.41, 43.1], [-2.03, 0.18, 41.28], [-1.03, 5.41, 39.46], [-2.03, 0.17, 35.95], [-1.03, 5.4, 34.14], [-2.03, 0.18, 32.33], [-1.03, 1.93, 57.44], [-2.03, 3.67, 55.63], [-1.03, 1.93, 53.81], [-2.03, 3.67, 50.31], [-1.03, 1.92, 48.5], [-2.03, 3.67, 46.68], [-1.03, 1.92, 43.1], [-2.03, 3.67, 41.28], [-1.03, 1.92, 39.46], [-2.03, 3.65, 35.96], [-1.02, 1.91, 34.14], [-2.03, 3.65, 32.32], [-4.05, 3.67, 57.44], [-5.05, -1.56, 55.63], [-4.05, 3.67, 53.81], [-5.05, -1.56, 50.31], [-4.05, 3.67, 48.5], [-5.05, -1.56, 46.68], [-4.05, 3.67, 43.1], [-5.05, -1.56, 41.28], [-4.05, 3.67, 39.46], [-5.04, -1.58, 35.95], [-4.04, 3.64, 34.14], [-5.03, -1.58, 32.33], [-4.05, 0.18, 57.44], [-5.05, 1.93, 55.63], [-4.05, 0.19, 53.81], [-5.05, 1.92, 50.31], [-4.05, 0.18, 48.5], [-5.05, 1.92, 46.68], [-4.05, 0.18, 43.1], [-5.05, 1.92, 41.28], [-4.05, 0.18, 39.46], [-5.05, 1.91, 35.95], [-4.04, 0.17, 34.15], [-5.06, 1.9, 32.33]], "relaxed_positions_A": [[-4.02, 2.33, 6.56], [-2.01, 1.17, 7.83], [-2.01, 1.16, 10.63], [-4.03, 2.32, 11.9], [-2.01, 1.16, 15.03], [-4.03, 2.32, 16.29], [-4.03, 2.32, 19.08], [-2.01, 1.16, 20.35], [-4.03, 2.32, 23.48], [-2.01, 1.16, 24.74], [-2.01, 1.15, 27.52], [-4.02, 2.32, 28.78], [-6.03, -1.16, 6.56], [-4.02, -2.32, 7.83], [-4.03, -2.32, 10.63], [-6.04, -1.16, 11.9], [-4.03, -2.32, 15.03], [-6.04, -1.16, 16.29], [-6.04, -1.16, 19.08], [-4.03, -2.32, 20.35], [-6.04, -1.16, 23.48], [-4.03, -2.32, 24.74], [-4.03, 4.65, 27.52], [-0.01, 2.32, 28.78], [-2.01, -1.16, 6.56], [-6.03, 1.17, 7.83], [-6.04, 1.16, 10.63], [-2.01, 5.81, 11.9], [-6.04, 1.16, 15.03], [-2.01, 5.81, 16.29], [-2.01, 5.81, 19.08], [-6.04, 1.16, 20.35], [-2.01, 5.81, 23.48], [0.0, 4.65, 24.74], [-0.0, 4.65, 27.52], [-2.01, 5.8, 28.79], [-1.02, 5.4, 57.47], [-2.03, 0.17, 55.66], [-1.02, 5.4, 53.85], [-2.03, 0.16, 50.35], [-1.03, 5.39, 48.53], [-2.03, 0.16, 46.72], [-1.02, 5.39, 43.13], [-2.03, 0.16, 41.32], [-1.02, 5.39, 39.5], [-2.03, 0.17, 35.99], [-1.03, 5.4, 34.17], [-2.03, 0.18, 32.36], [-1.02, 1.91, 57.47], [-2.03, 3.66, 55.66], [-1.02, 1.91, 53.85], [-2.03, 3.65, 50.35], [-1.03, 1.91, 48.53], [-2.03, 3.65, 46.72], [-1.02, 1.91, 43.13], [-2.03, 3.65, 41.32], [-1.02, 1.91, 39.5], [-2.03, 3.65, 35.99], [-1.01, 1.92, 34.17], [-2.03, 3.65, 32.35], [-4.04, 3.65, 57.47], [-5.05, -1.57, 55.66], [-4.04, 3.66, 53.85], [-5.05, -1.58, 50.35], [-4.05, 3.65, 48.53], [-5.05, -1.58, 46.72], [-4.04, 3.65, 43.13], [-5.05, -1.58, 41.32], [-4.04, 3.65, 39.5], [-5.04, -1.58, 35.99], [-4.04, 3.64, 34.17], [-5.03, -1.58, 32.37], [-4.04, 0.17, 57.47], [-5.05, 1.91, 55.66], [-4.04, 0.17, 53.85], [-5.05, 1.91, 50.35], [-4.05, 0.16, 48.53], [-5.05, 1.91, 46.72], [-4.04, 0.16, 43.13], [-5.05, 1.91, 41.32], [-4.04, 0.16, 39.5], [-5.06, 1.91, 35.99], [-4.04, 0.17, 34.18], [-5.06, 1.9, 32.37]], "largest_force_eV_per_A": 0.029}, "run_times": ["structure search with the learned potential PET-MAD and D3 (84 atoms): 98 s on 16 vCPUs (AMD EPYC).", "r²SCAN+rVV10 potentials and edges of a bulk crystal in our DFT code, 2 runs (6 to 8 atoms): 4 to 8 s each on 16 vCPUs (AMD EPYC, Intel Xeon).", "HSE06 band edges of a bulk crystal in our DFT code, 2 runs (6 to 8 atoms): 14 to 31 s each on 16 vCPUs (Intel Xeon).", "r²SCAN+rVV10 relaxation of a slab in our DFT code, 3 runs (36 to 84 atoms): 34 to 629 s each on 16 vCPUs (AMD EPYC, Intel Xeon).", "r²SCAN+rVV10 single point of a slab in our DFT code, 3 runs (36 to 84 atoms): 32 to 146 s each on 16 vCPUs (AMD EPYC)."]}